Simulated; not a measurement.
{"property": "how strain changes a point defect's energies", "host": "silicon", "formula": "Si", "defect": "an interstitial Mn", "symbol": "Mn_i", "method": "Plane-wave PAW DFT, in a supercell of 256 sites with one k-point away from Γ, Gaussian smearing of 0.01 eV and no symmetry, at 0 K and without vibrations, dispersion or spin–orbit coupling. Each charge starts from its own lowest site, structure and spin, which a search of many sites, rebonded shapes and random moves had found in r²SCAN and HSE06, without strain and with an older build. HSE06 relaxed the atoms to 0.005 eV/Å without strain, and to 0.01 at each strain of the series. DD-r²SCAN and r²SCAN each moved the atoms again, without strain. Each method has its own lattice and elastic constants, and its cutoff's middle is 390 eV in HSE06, 570 eV in DD-r²SCAN and 570 eV in r²SCAN. DD-r²SCAN is a dielectric-dependent global hybrid on r²SCAN, whose 8.5% of exact exchange is the inverse of r²SCAN's optical permittivity. G₀W₀ gives only the slope of the host's gap, on r²SCAN's orbitals and lattice and among 6×6×6 k-points, and warned that its gap or screening isn't converged. Each relaxed cell was searched for lower electronic states, with an open shell's net spin held. A strained one starts from the unstrained structure and magnetic order, so another form may come lower under strain. Dipoles come from the stress less the perfect supercell's, averaged over the defect's own symmetry. Charged formation energies have Kumagai and Oba's correction, with r²SCAN's static permittivity and its slope in the strain. Their dipoles take the band edge's own slope, in place of the program's estimated offset.", "known_error": "Against measurements, and as a share of their mean size, HSE06 missed the volumes of 12 dopants in Si, Ge, GaAs and diamond by 20% on average, the pressure shifts of 16 levels in Si, Ge, GaAs and InP by 19%, and the traceless dipoles of 6 defects in Si and diamond by 26%, with every clear sign right. Most of those levels' shifts are largely the band's own. No other host was checked, and so no oxide or nitride.", "definitions": "Strain and stress are positive in tension. The conventional cell's a lies along x and its b in the plane of x and y, and tensors are listed as xx, yy, zz, yz, xz and xy. The elastic dipole is minus the formation energy's slope in the strain, with the atoms' chemical potentials fixed. The relaxation volume is that energy's slope in the pressure, where 1 Å³ is 6.24 meV/GPa. It's the crystal's change of volume at a fixed number of sites. An atom's listed neighbours are only its nearest, and may leave out bonds that are over about a tenth longer. A charged defect's values depend on where its electrons go, and have the Fermi level tied to the valence band's top unless they name the conduction band. Where a strain splits either edge, dipoles and slopes take its mean, while the series takes the highest valence state and the lowest conduction one. Under biaxial strain the crystal is a film on the named plane with a free face, and under uniaxial stress a bar along the named direction with free sides, both by linear elasticity. Slopes are for the printed orientation under each equivalent plane or direction. The series takes at each sign the one that lowers the energy most, as if the defect could turn. Each charge is oriented and turned by itself, so the difference of two charges' printed slopes needn't be a level's.", "notes": [], "host_crystal": {"space_group": "Fd-3m", "a_b_c_Å": {"HSE06": [5.439, 5.439, 5.439], "DD-r²SCAN": [5.438, 5.438, 5.438], "r²SCAN": [5.444, 5.444, 5.444]}, "volume_per_atom_Å3": {"HSE06": 20.11, "DD-r²SCAN": 20.1, "r²SCAN": 20.17}, "bulk_modulus_GPa": {"HSE06": 98, "DD-r²SCAN": 99, "r²SCAN": 97}, "elastic_constants_in_HSE06_GPa": {"C11": 169, "C12": 63, "C44": 81}, "band_gap_eV": {"HSE06": 1.14, "DD-r²SCAN": 1.13, "r²SCAN": 0.77}, "gap_under_pressure_meV_per_GPa": {"HSE06": -17.8, "DD-r²SCAN": -17.0, "r²SCAN": -17.7, "G₀W₀": -15.4}, "dipole_to_add_per_unit_charge_for_the_conduction_band_in_HSE06_eV": [-1.7, -1.7, -1.7, 0.0, 0.0, 0.0]}, "states": [{"charge": 2, "net_spin_μB": 5, "structure_in_HSE06": {"point_group_within_0.04_Å": "-43m", "in_words": "One Mn lies between the sites, with 4 Si at 2.48 Å and 6 Si at 2.77 Å. The largest moments, in μB, are 4.00 on Mn.", "nearest_atoms_Å": ["Mn 0.00 0.00 0.00", "Si 1.43 -1.43 1.43", "Si -1.43 1.43 1.43", "Si -1.43 -1.43 -1.43", "Si 1.43 1.43 -1.43", "Si 0.00 0.00 -2.77", "Si 0.00 -2.77 0.00", "Si 2.77 0.00 0.00", "Si 0.00 2.77 0.00", "Si 0.00 0.00 2.77", "Si -2.77 0.00 0.00"]}, "Bader_charges_and_volumes_in_HSE06": "Mn +0.86 e and 11.7 Å³", "elastic_dipole_eV": {"HSE06": [6.7, 6.7, 6.7, 0.0, 0.0, 0.0], "DD-r²SCAN": [6.1, 6.1, 6.1, 0.0, 0.0, 0.0], "r²SCAN": [5.4, 5.4, 5.4, 0.0, 0.0, 0.0]}, "relaxation_volume_Å3": {"HSE06": 10.9, "DD-r²SCAN": 9.9, "r²SCAN": 9.0}, "relaxation_volume_with_the_Fermi_level_at_the_conduction_band_Å3": {"HSE06": 5.2, "DD-r²SCAN": 4.5, "r²SCAN": 3.3}, "slopes_of_the_formation_energy": {"meV_per_%_of_biaxial_strain": {"(0 0 1), (0 1 0), (1 0 0)": {"HSE06": -84, "DD-r²SCAN": -78, "r²SCAN": -69}}, "meV_per_%_of_strain_under_uniaxial_stress": {"[1 1 0], [1 -1 0], [1 0 -1], [0 1 1], [1 0 1], [0 1 -1]": {"HSE06": -39, "DD-r²SCAN": -36, "r²SCAN": -32}}}}, {"charge": 1, "net_spin_μB": 4, "structure_in_HSE06": {"point_group_within_0.04_Å": "3m", "in_words": "One Mn lies between the sites, with 4 Si at 2.40 to 2.47 Å and 6 Si at 2.72 to 2.78 Å. The largest moments, in μB, are 3.51 on Mn.", "nearest_atoms_Å": ["Mn 0.00 0.00 0.00", "Si 1.39 1.39 -1.39", "Si -1.42 -1.42 -1.45", "Si 1.45 -1.42 1.42", "Si -1.42 1.45 1.42", "Si -0.01 -0.01 2.72", "Si -0.01 -2.72 0.01", "Si -2.72 -0.01 0.01", "Si -0.01 -0.02 -2.78", "Si 2.78 -0.02 0.02", "Si -0.01 2.78 0.02"]}, "Bader_charges_and_volumes_in_HSE06": "Mn +0.62 e and 12.2 Å³", "elastic_dipole_eV": {"HSE06": [4.4, 4.4, 4.4, 0.3, 0.3, -0.3], "DD-r²SCAN": [4.0, 4.0, 4.0, 0.3, 0.3, -0.3], "r²SCAN": [3.4, 3.4, 3.4, 0.2, 0.2, -0.2]}, "relaxation_volume_Å3": {"HSE06": 7.3, "DD-r²SCAN": 6.5, "r²SCAN": 5.7}, "relaxation_volume_with_the_Fermi_level_at_the_conduction_band_Å3": {"HSE06": 4.4, "DD-r²SCAN": 3.7, "r²SCAN": 2.8}, "slopes_of_the_formation_energy": {"meV_per_%_of_biaxial_strain": {"(0 0 1), (0 1 0), (1 0 0)": {"HSE06": -56, "DD-r²SCAN": -51, "r²SCAN": -43}}, "meV_per_%_of_strain_under_uniaxial_stress": {"[1 1 0], [1 0 -1], [0 1 -1]": {"HSE06": -23, "DD-r²SCAN": -21, "r²SCAN": -19}, "[1 -1 0], [0 1 1], [1 0 1]": {"HSE06": -29, "DD-r²SCAN": -27, "r²SCAN": -22}}}}, {"charge": 0, "net_spin_μB": 3, "structure_in_HSE06": {"point_group_within_0.04_Å": "3m", "in_words": "One Mn lies between the sites, with 4 Si at 2.42 to 2.48 Å and 6 Si at 2.70 to 2.78 Å. The largest moments, in μB, are 3.23 on Mn.", "nearest_atoms_Å": ["Mn 0.00 0.00 0.00", "Si -1.41 -1.36 -1.41", "Si 1.36 1.41 -1.41", "Si -1.41 1.41 1.36", "Si 1.43 -1.43 1.43", "Si 0.01 -0.01 2.70", "Si 0.01 -2.70 0.01", "Si 2.70 -0.01 0.01", "Si -0.01 0.01 -2.78", "Si -2.78 0.01 -0.01", "Si -0.01 2.78 -0.01"]}, "Bader_charges_and_volumes_in_HSE06": "Mn +0.50 e and 12.4 Å³", "elastic_dipole_eV": {"HSE06": [2.2, 2.2, 2.2, -0.7, 0.7, -0.7], "DD-r²SCAN": [1.7, 1.7, 1.7, -0.7, 0.7, -0.7], "r²SCAN": [1.2, 1.2, 1.2, -0.7, 0.7, -0.7]}, "relaxation_volume_Å3": {"HSE06": 3.5, "DD-r²SCAN": 2.8, "r²SCAN": 2.1}, "slopes_of_the_formation_energy": {"meV_per_%_of_biaxial_strain": {"(0 0 1), (0 1 0), (1 0 0)": {"HSE06": -27, "DD-r²SCAN": -22, "r²SCAN": -16}}, "meV_per_%_of_strain_under_uniaxial_stress": {"[1 1 0], [1 0 -1], [0 1 1]": {"HSE06": -6, "DD-r²SCAN": -3, "r²SCAN": 0}, "[1 -1 0], [1 0 1], [0 1 -1]": {"HSE06": -20, "DD-r²SCAN": -18, "r²SCAN": -14}}}}], "levels": [{"transition": "(+2/+1)", "above_the_valence_band_eV": {"HSE06": 0.39, "DD-r²SCAN": 0.29, "r²SCAN": 0.03}, "growth_of_its_distance_from_the_valence_band_meV_per_GPa": {"HSE06": -23, "DD-r²SCAN": -22, "r²SCAN": -21}, "growth_of_its_distance_from_the_conduction_band_meV_per_GPa": {"HSE06": 5, "DD-r²SCAN": 5, "r²SCAN": 3}}, {"transition": "(+1/0)", "above_the_valence_band_eV": {"HSE06": 0.97, "DD-r²SCAN": 0.79, "r²SCAN": 0.47}, "growth_of_its_distance_from_the_valence_band_meV_per_GPa": {"HSE06": -23, "DD-r²SCAN": -23, "r²SCAN": -23}, "growth_of_its_distance_from_the_conduction_band_meV_per_GPa": {"HSE06": 5, "DD-r²SCAN": 6, "r²SCAN": 5}}], "agreement_of_the_methods": "Each of the defect's volumes and slopes has 3 methods. Of the 16 that aren't close to zero, they agree on every sign, and their range is a median 22% of the largest size. They agree on the order of the charges' volumes.", "series_in_HSE06": {"hydrostatic_pressure": {"volume_change_%": [-1.5, 0.0, 1.5], "pressure_GPa": [1.52, 0.0, -1.42], "band_gap_eV": [1.109, 1.136, 1.162], "charge_+2": {"change_in_formation_energy_meV": [102, 0, -98], "the_same_at_the_conduction_band_meV": [48, 0, -46], "mean_distance_from_Mn_to_its_10_nearest_Si_Å": [2.637, 2.651, 2.664]}, "charge_+1": {"change_in_formation_energy_meV": [68, 0, -65], "the_same_at_the_conduction_band_meV": [41, 0, -39], "mean_distance_from_Mn_to_its_4_nearest_Si_Å": [2.444, 2.453, 2.463]}, "charge_0": {"change_in_formation_energy_meV": [33, 0, -32], "mean_distance_from_Mn_to_its_7_nearest_Si_Å": [2.535, 2.546, 2.558]}, "(+2/+1)_above_the_valence_band_eV": [0.354, 0.387, 0.42], "(+1/0)_above_the_valence_band_eV": [0.932, 0.967, 1.0]}, "biaxial_strain_on_(0 0 1)_unless_another_is_named": {"strain_%": [-2.0, -1.0, 0.0, 1.0, 2.0], "stress_GPa": [-3.92, -1.9, 0.0, 1.8, 3.49], "volume_change_per_unit_strain": 1.26, "band_gap_eV": [0.89, 1.015, 1.136, 0.965, 0.799], "rise_of_the_valence_top_beyond_its_mean_slope_meV": [97, 46, 0, 86, 169], "what_spin–orbit_coupling_would_add_to_that_rise_meV": [0, 0, 0, -14, -16], "charge_+2": {"change_in_formation_energy_meV": [359, 175, 0, 88, 170], "the_same_at_the_conduction_band_meV": [-133, -67, 0, -254, -504], "mean_distance_from_Mn_to_its_10_nearest_Si_Å": [2.629, 2.64, 2.651, 2.661, 2.672]}, "charge_+1": {"change_in_formation_energy_meV": [183, 91, 0, 21, 23], "the_same_at_the_conduction_band_meV": [-63, -30, 0, -150, -314], "mean_distance_from_Mn_to_its_4_nearest_Si_Å": [2.439, 2.446, 2.453, 2.462, 2.47]}, "charge_0": {"change_in_formation_energy_meV": [3, 14, 0, -46, -109], "mean_distance_from_Mn_to_its_7_nearest_Si_Å": [2.546, 2.541, 2.546, 2.564, 2.577]}, "(+2/+1)_above_the_valence_band_eV": [0.212, 0.304, 0.387, 0.32, 0.24], "(+1/0)_above_the_valence_band_eV": [0.786, 0.889, 0.967, 0.9, 0.835], "notes": ["At +2%, (+1/0) lies in the conduction band, so the charge 0 isn't stable in the gap there, though the supercell holds it."]}, "uniaxial_stress_along_[1 1 0]_unless_another_is_named": {"strain_%": [-1.0, 0.0, 1.0], "stress_GPa": [-1.76, 0.0, 1.7], "volume_change_per_unit_strain": 0.59, "band_gap_eV": [1.027, 1.136, 1.048], "rise_of_the_valence_top_beyond_its_mean_slope_meV": [74, 0, 40], "what_spin–orbit_coupling_would_add_to_that_rise_meV": [-13, 0, -5], "charge_+2": {"change_in_formation_energy_meV": [187, 0, 40], "the_same_at_the_conduction_band_meV": [-31, 0, -136], "mean_distance_from_Mn_to_its_10_nearest_Si_Å": [2.645, 2.651, 2.656]}, "charge_+1": {"direction": ["[1 1 0]", null, "[1 -1 0]"], "change_in_formation_energy_meV": [93, 0, 8], "the_same_at_the_conduction_band_meV": [-16, 0, -80], "mean_distance_from_Mn_to_its_4_nearest_Si_Å": [2.45, 2.453, 2.458]}, "charge_0": {"direction": ["[1 1 0]", null, "[1 -1 0]"], "change_in_formation_energy_meV": [2, 0, -31], "mean_distance_from_Mn_to_its_7_nearest_Si_Å": [2.54, 2.546, 2.555]}, "(+2/+1)_above_the_valence_band_eV": [0.294, 0.387, 0.356], "(+1/0)_above_the_valence_band_eV": [0.876, 0.967, 0.928]}}, "run_times": ["HSE06 relaxation and search for lower states of the perfect supercell, in the DFT code (256 atoms): 30 s on one H200.", "HSE06 relaxation and search for lower states, in the DFT code, 2 runs (257 atoms): 45 to 63 s each on one H200.", "HSE06 relaxations and searches for lower states under strain of the perfect supercell, in the DFT code, 2 runs (256 atoms): 59 to 105 s each on one H100.", "HSE06 relaxations and searches for lower states under strain of the perfect supercell, in the DFT code, 2 runs (256 atoms): 61 to 65 s each on one H200.", "HSE06 relaxations and searches for lower states under strain, in the DFT code, 2 runs (257 atoms): 243 to 490 s each on one H200.", "HSE06 relaxation and search for lower states, in the DFT code (257 atoms): 65 s on one H100.", "HSE06 relaxations and searches for lower states under strain, in the DFT code (257 atoms): 452 s on one H100.", "DD-r²SCAN relaxation and search for lower states of the perfect supercell, in the DFT code (256 atoms): 62 s on one H200.", "DD-r²SCAN relaxation and search for lower states, in the DFT code, 2 runs (257 atoms): 64 to 99 s each on one H200.", "DD-r²SCAN relaxation and search for lower states, in the DFT code (257 atoms): 102 s on one H100.", "r²SCAN relaxation and search for lower states of the perfect supercell, in the DFT code (256 atoms): 229 s on 16 vCPUs (AMD EPYC).", "r²SCAN relaxation and search for lower states, in the DFT code, 3 runs (257 atoms): 247 to 506 s each on 16 vCPUs (AMD EPYC)."]}